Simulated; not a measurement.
{"series": "added HF, on AlN(10-10), with one NH₂ on each top Al and one H on each top N", "what_changes": "the coverage", "about": "These values are gathered from the members' own records, and the series may have further members that aren't given here. A pair of members is compared in the methods that have both. The methods disagree on it if two put it in opposite orders, each by more than any stated margin, and it's otherwise too close to tell if one is within that margin. Signs are counted likewise. A percentage is null where the mean size is within the margin. Agreement between methods doesn't show that they're right.", "quantities": [{"quantity": "the mean energy of HF(g) → HF(surface, split or whole), in eV", "methods_and_checks": ["r²SCAN+rVV10, on the lowest structures that a search on learned potentials and DFT's relaxations found. A mean or a change counts from the starting surface. RPBE, rev-vdW-DF2 and HSE06 are single points on the r²SCAN+rVV10 structures and lattice, and of those only rev-vdW-DF2 has dispersion. The cell keeps the untreated lattice, so a modified layer can be strained. Energies have no zero-point, thermal or spin–orbit terms, and none is a barrier. These values haven't been checked against measurements."], "members": [{"member": "1.1 per nm², or 1/6 for each (1×1) cell of the unreconstructed face", "note": "The added atoms lie on the surface, and break none of its back bonds. Still whole: 0 of the 1 HF. Formed, and still on the surface: 1 NH₃.", "r²SCAN+rVV10": -1.86, "RPBE": -1.55, "rev-vdW-DF2": -1.74, "HSE06": -1.67}, {"member": "2.2 per nm², or 1/3 for each (1×1) cell of the unreconstructed face", "note": "The added atoms lie on the surface, and break none of its back bonds. Still whole: 0 of the 2 HF. Formed, and still on the surface: 2 NH₃.", "r²SCAN+rVV10": -1.87, "RPBE": -1.59, "rev-vdW-DF2": -1.75, "HSE06": -1.69}, {"member": "4.3 per nm², or 2/3 for each (1×1) cell of the unreconstructed face", "note": "The added atoms lie on the surface, and break none of its back bonds. Still whole: 0 of the 4 HF. Formed, and still on the surface: 5 NH₃ (1 bonded to an atom of the surface).", "r²SCAN+rVV10": -1.84, "RPBE": -1.51, "rev-vdW-DF2": -1.71, "HSE06": -1.63}, {"member": "6.5 per nm², or 1 for each (1×1) cell of the unreconstructed face", "note": "The added atoms lie on the surface, and break none of its back bonds. Still whole: 0 of the 6 HF. Formed, and still on the surface: 6 NH₃ (1 bonded to an atom of the surface).", "r²SCAN+rVV10": -1.81, "RPBE": -1.38, "rev-vdW-DF2": -1.66, "HSE06": -1.56}, {"member": "8.6 per nm², or 4/3 for each (1×1) cell of the unreconstructed face", "note": "Back bonds broken in the cell: 6 (2 of them to the starting surface's bridging OH, NHₓ or F). Added atoms that lie beneath a neighbour, other than H on N, O or a halogen: 4. Atoms other than H, N, O, S and halogens that lie over 1.2 Å from the starting places that they best match: 2 Al (up to 4.7 Å; 2 lifted by over 1.5 Å, and at most 3.3). Still whole: 0 of the 8 HF. New bonds to the starting surface's terminal groups aren't counted, though those can take part. Formed, and still on the surface: 4 NH₃ (4 bonded to an atom of the surface).", "r²SCAN+rVV10": -1.83, "RPBE": -1.42, "rev-vdW-DF2": -1.67, "HSE06": -1.62}], "agreement": {"margin": 0.03, "all methods": {"on_each_member's_sign": {"agree": 5, "disagree": 0}, "on_each_pair's_order": {"agree": 3, "disagree": 0, "too_close_to_tell": 7}}, "RPBE against r²SCAN+rVV10": {"on_each_member's_sign": {"agree": 5, "disagree": 0}, "on_each_pair's_order": {"agree": 3, "disagree": 0, "too_close_to_tell": 7}, "mean_difference": 0.352, "mean_absolute_difference_as_percent_of_the_mean_size": 19.1, "mean_absolute_difference_in_changes_between_members_as_percent_of_their_mean_size": 266.7}, "rev-vdW-DF2 against r²SCAN+rVV10": {"on_each_member's_sign": {"agree": 5, "disagree": 0}, "on_each_pair's_order": {"agree": 3, "disagree": 0, "too_close_to_tell": 7}, "mean_difference": 0.136, "mean_absolute_difference_as_percent_of_the_mean_size": 7.4, "mean_absolute_difference_in_changes_between_members_as_percent_of_their_mean_size": 73.3}, "HSE06 against r²SCAN+rVV10": {"on_each_member's_sign": {"agree": 5, "disagree": 0}, "on_each_pair's_order": {"agree": 3, "disagree": 0, "too_close_to_tell": 7}, "mean_difference": 0.208, "mean_absolute_difference_as_percent_of_the_mean_size": 11.3, "mean_absolute_difference_in_changes_between_members_as_percent_of_their_mean_size": 106.7}}}, {"quantity": "the rise of the vacuum level over the slab's inside, in eV", "methods_and_checks": [{"for": ["1.1 per nm², or 1/6 for each (1×1) cell of the unreconstructed face", "2.2 per nm², or 1/3 for each (1×1) cell of the unreconstructed face", "4.3 per nm², or 2/3 for each (1×1) cell of the unreconstructed face", "6.5 per nm², or 1 for each (1×1) cell of the unreconstructed face"], "about": "r²SCAN+rVV10, on the lowest structures that a search on learned potentials and DFT's relaxations found. A mean or a change counts from the starting surface. RPBE, rev-vdW-DF2 and HSE06 are single points on the r²SCAN+rVV10 structures and lattice, and of those only rev-vdW-DF2 has dispersion. The cell keeps the untreated lattice, so a modified layer can be strained. Energies have no zero-point, thermal or spin–orbit terms, and none is a barrier. These values haven't been checked against measurements."}, {"for": ["8.6 per nm², or 4/3 for each (1×1) cell of the unreconstructed face"], "about": "r²SCAN+rVV10, on the lowest structures that a search on learned potentials and DFT's relaxations found. A mean or a change counts from the starting surface. RPBE, rev-vdW-DF2 and HSE06 are single points on the r²SCAN+rVV10 structures and lattice, and of those only rev-vdW-DF2 has dispersion. The cell keeps the untreated lattice, so a modified layer can be strained. Energies have no zero-point, thermal or spin–orbit terms, and none is a barrier. These values haven't been checked against measurements. A rebuilt layer's shift of levels depends on the structure that its search ended in, which all the methods share. In 76 such layers a second search moved it by a mean 22% (0.24 eV) in r²SCAN+rVV10, and by up to 2 eV, with a change of sign. It moved 78 plain overlayers' shifts by a mean 4%, and seven of those by 0.05 to 0.5 eV."}], "members": [{"member": "1.1 per nm², or 1/6 for each (1×1) cell of the unreconstructed face", "r²SCAN+rVV10": 0.06, "RPBE": 0.06, "rev-vdW-DF2": 0.06, "HSE06": 0.08}, {"member": "2.2 per nm², or 1/3 for each (1×1) cell of the unreconstructed face", "r²SCAN+rVV10": 0.24, "RPBE": 0.24, "rev-vdW-DF2": 0.23, "HSE06": 0.26}, {"member": "4.3 per nm², or 2/3 for each (1×1) cell of the unreconstructed face", "r²SCAN+rVV10": -0.43, "RPBE": -0.42, "rev-vdW-DF2": -0.42, "HSE06": -0.4}, {"member": "6.5 per nm², or 1 for each (1×1) cell of the unreconstructed face", "r²SCAN+rVV10": -0.38, "RPBE": -0.34, "rev-vdW-DF2": -0.35, "HSE06": -0.33}, {"member": "8.6 per nm², or 4/3 for each (1×1) cell of the unreconstructed face", "r²SCAN+rVV10": -0.21, "RPBE": -0.19, "rev-vdW-DF2": -0.2, "HSE06": -0.18}], "agreement": {"margin": 0.03, "all methods": {"on_each_member's_sign": {"agree": 5, "disagree": 0}, "on_each_pair's_order": {"agree": 10, "disagree": 0}}, "RPBE against r²SCAN+rVV10": {"on_each_member's_sign": {"agree": 5, "disagree": 0}, "on_each_pair's_order": {"agree": 10, "disagree": 0}, "mean_difference": 0.014, "mean_absolute_difference_as_percent_of_the_mean_size": 5.3, "mean_absolute_difference_in_changes_between_members_as_percent_of_their_mean_size": 5.6}, "rev-vdW-DF2 against r²SCAN+rVV10": {"on_each_member's_sign": {"agree": 5, "disagree": 0}, "on_each_pair's_order": {"agree": 10, "disagree": 0}, "mean_difference": 0.008, "mean_absolute_difference_as_percent_of_the_mean_size": 4.5, "mean_absolute_difference_in_changes_between_members_as_percent_of_their_mean_size": 5.1}, "HSE06 against r²SCAN+rVV10": {"on_each_member's_sign": {"agree": 5, "disagree": 0}, "on_each_pair's_order": {"agree": 10, "disagree": 0}, "mean_difference": 0.03, "mean_absolute_difference_as_percent_of_the_mean_size": 11.4, "mean_absolute_difference_in_changes_between_members_as_percent_of_their_mean_size": 3.9}}}, {"quantity": "the energy to take off NH₃(g), in eV", "methods_and_checks": ["r²SCAN+rVV10. Each value is one local removal from the lowest structure that a search found, with ligands from within 5 Å. What stays behind was only relaxed, so a value is an upper bound, and can jump by several eV between members with the atom that was within reach and how well its hole heals. All the methods share those structures, so their agreement doesn't make such a jump a trend in etching. None has been checked against a measurement. RPBE, rev-vdW-DF2 and HSE06 are single points on the r²SCAN+rVV10 structures and lattice, and of those only rev-vdW-DF2 has dispersion. The cell keeps the untreated lattice, so a modified layer can be strained. Energies have no zero-point, thermal or spin–orbit terms, and none is a barrier."], "members": [{"member": "1.1 per nm², or 1/6 for each (1×1) cell of the unreconstructed face", "note": "Bonds cut: none. It had 3 of its 3 ligands already.", "r²SCAN+rVV10": 0.41, "RPBE": 0.0, "rev-vdW-DF2": 0.36, "HSE06": 0.19}, {"member": "2.2 per nm², or 1/3 for each (1×1) cell of the unreconstructed face", "note": "Bonds cut: none. It had 3 of its 3 ligands already.", "r²SCAN+rVV10": 0.49, "RPBE": 0.08, "rev-vdW-DF2": 0.44, "HSE06": 0.27}, {"member": "4.3 per nm², or 2/3 for each (1×1) cell of the unreconstructed face", "note": "Bonds cut: none. It had 3 of its 3 ligands already.", "r²SCAN+rVV10": 0.48, "RPBE": -0.01, "rev-vdW-DF2": 0.4, "HSE06": 0.21}, {"member": "6.5 per nm², or 1 for each (1×1) cell of the unreconstructed face", "note": "Bonds cut: none. It had 3 of its 3 ligands already.", "r²SCAN+rVV10": 0.49, "RPBE": -0.15, "rev-vdW-DF2": 0.38, "HSE06": 0.15}, {"member": "8.6 per nm², or 4/3 for each (1×1) cell of the unreconstructed face", "note": "Bonds cut: 1 Al–N. It had 3 of its 3 ligands already.", "r²SCAN+rVV10": 1.11, "RPBE": 0.57, "rev-vdW-DF2": 0.99, "HSE06": 0.85}], "agreement": {"margin": 0.03, "all methods": {"on_each_member's_sign": {"agree": 2, "disagree": 1, "too_close_to_tell": 2}, "on_each_pair's_order": {"agree": 5, "disagree": 1, "too_close_to_tell": 4}}, "RPBE against r²SCAN+rVV10": {"on_each_member's_sign": {"agree": 2, "disagree": 1, "too_close_to_tell": 2}, "on_each_pair's_order": {"agree": 5, "disagree": 1, "too_close_to_tell": 4}, "mean_difference": -0.498, "mean_absolute_difference_as_percent_of_the_mean_size": 83.6, "mean_absolute_difference_in_changes_between_members_as_percent_of_their_mean_size": 41.8}, "rev-vdW-DF2 against r²SCAN+rVV10": {"on_each_member's_sign": {"agree": 5, "disagree": 0}, "on_each_pair's_order": {"agree": 6, "disagree": 0, "too_close_to_tell": 4}, "mean_difference": -0.082, "mean_absolute_difference_as_percent_of_the_mean_size": 13.8, "mean_absolute_difference_in_changes_between_members_as_percent_of_their_mean_size": 14.2}, "HSE06 against r²SCAN+rVV10": {"on_each_member's_sign": {"agree": 5, "disagree": 0}, "on_each_pair's_order": {"agree": 5, "disagree": 1, "too_close_to_tell": 4}, "mean_difference": -0.262, "mean_absolute_difference_as_percent_of_the_mean_size": 44.0, "mean_absolute_difference_in_changes_between_members_as_percent_of_their_mean_size": 20.6}}}, {"quantity": "the energy to take off AlF₃(g), in eV", "methods_and_checks": ["r²SCAN+rVV10. Each value is one local removal from the lowest structure that a search found, with ligands from within 5 Å. What stays behind was only relaxed, so a value is an upper bound, and can jump by several eV between members with the atom that was within reach and how well its hole heals. All the methods share those structures, so their agreement doesn't make such a jump a trend in etching. None has been checked against a measurement. RPBE, rev-vdW-DF2 and HSE06 are single points on the r²SCAN+rVV10 structures and lattice, and of those only rev-vdW-DF2 has dispersion. The cell keeps the untreated lattice, so a modified layer can be strained. Energies have no zero-point, thermal or spin–orbit terms, and none is a barrier."], "members": [{"member": "4.3 per nm², or 2/3 for each (1×1) cell of the unreconstructed face", "note": "Bonds cut: 4 Al–N and 3 Al–F. It had none of its 3 ligands, and took 3 from other atoms.", "r²SCAN+rVV10": 7.28, "RPBE": 5.6, "rev-vdW-DF2": 6.64, "HSE06": 6.57}, {"member": "6.5 per nm², or 1 for each (1×1) cell of the unreconstructed face", "note": "Bonds cut: 4 Al–N and 4 Al–F. It had none of its 3 ligands, and took 3 from other atoms.", "r²SCAN+rVV10": 4.79, "RPBE": 3.13, "rev-vdW-DF2": 4.22, "HSE06": 4.04}, {"member": "8.6 per nm², or 4/3 for each (1×1) cell of the unreconstructed face", "note": "Bonds cut: 3 Al–N. It had 3 of its 3 ligands already.", "r²SCAN+rVV10": 4.64, "RPBE": 2.85, "rev-vdW-DF2": 4.11, "HSE06": 3.83}], "agreement": {"margin": 0.03, "all methods": {"on_each_member's_sign": {"agree": 3, "disagree": 0}, "on_each_pair's_order": {"agree": 3, "disagree": 0}}, "RPBE against r²SCAN+rVV10": {"on_each_member's_sign": {"agree": 3, "disagree": 0}, "on_each_pair's_order": {"agree": 3, "disagree": 0}, "mean_difference": -1.71, "mean_absolute_difference_as_percent_of_the_mean_size": 30.7, "mean_absolute_difference_in_changes_between_members_as_percent_of_their_mean_size": 4.9}, "rev-vdW-DF2 against r²SCAN+rVV10": {"on_each_member's_sign": {"agree": 3, "disagree": 0}, "on_each_pair's_order": {"agree": 3, "disagree": 0}, "mean_difference": -0.58, "mean_absolute_difference_as_percent_of_the_mean_size": 10.4, "mean_absolute_difference_in_changes_between_members_as_percent_of_their_mean_size": 4.2}, "HSE06 against r²SCAN+rVV10": {"on_each_member's_sign": {"agree": 3, "disagree": 0}, "on_each_pair's_order": {"agree": 3, "disagree": 0}, "mean_difference": -0.757, "mean_absolute_difference_as_percent_of_the_mean_size": 13.6, "mean_absolute_difference_in_changes_between_members_as_percent_of_their_mean_size": 3.8}}}]}